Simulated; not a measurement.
{"series": "Adsorption of TiCl4 on bare HfO₂", "what_changes": "its form and face", "about": "These values are gathered from the members' own records, and the series may have further members that aren't given here. A pair of members is compared in the methods that have both. The methods disagree on it if two put it in opposite orders, each by more than any stated margin, and it's otherwise too close to tell if one is within that margin. Signs are counted likewise. A percentage is null where the mean size is within the margin. Agreement between methods doesn't show that they're right.", "quantities": [{"quantity": "adsorption energy, in eV", "methods_and_checks": ["Plane-wave PAW DFT, with one adsorbate in a periodic slab's cell. A learned potential proposed the poses, r²SCAN+rVV10 relaxed the best, and the other functionals took its lowest structure, which they relaxed again on metals and left as it was elsewhere, so another form may be lower in them. Each value is for the lowest structure found in which the adsorbate stays whole, counted from the clean slab and the free adsorbate, and is negative for binding. A member that reacted in every start, or in effect in its lowest structure, is missing. Reactions weren't searched for and no barrier was calculated, so a member with no remark on a lower product may be only metastable too. Members can also differ in their cell, as each one's coverage shows, and unlike surfaces in their slab's thickness and in how fully they're ended."], "members": [{"member": "bare monoclinic HfO₂(-111)", "note": "0.8 per nm²; Ti bonded to the surface's O at 1.75 Å; its class is unchecked against measurements", "r²SCAN+rVV10": -3.1, "rev-vdW-DF2": -2.56, "RPBE-D3": -2.26, "HSE06-D3": -3.38, "ωB97M-V": -3.31}, {"member": "bare monoclinic HfO₂(001)", "note": "0.9 per nm²; Ti bonded to the surface's O at 1.75 Å; counted from a metastable form of the clean slab; the search also met a lower product of a reaction, at -4.24 eV in r²SCAN+rVV10; its class is unchecked against measurements", "r²SCAN+rVV10": -3.0, "rev-vdW-DF2": -2.4, "RPBE-D3": -2.03, "HSE06-D3": -3.27, "ωB97M-V": -3.14}, {"member": "bare amorphous HfO₂", "note": "0.8 per nm²; Ti bonded to the surface's O at 1.84 Å, with 2 Ti–Cl bonds much stretched; its class is unchecked against measurements; its own record has a doubt", "r²SCAN+rVV10": -3.17, "rev-vdW-DF2": -2.67, "RPBE-D3": -2.39, "HSE06-D3": -3.5, "ωB97M-V": -3.38}], "agreement": {"margin": 0.05, "all methods": {"on_each_member's_sign": {"agree": 3, "disagree": 0}, "on_each_pair's_order": {"agree": 3, "disagree": 0}}, "rev-vdW-DF2 against r²SCAN+rVV10": {"on_each_member's_sign": {"agree": 3, "disagree": 0}, "on_each_pair's_order": {"agree": 3, "disagree": 0}, "mean_difference": 0.547, "mean_absolute_difference_as_percent_of_the_mean_size": 17.7, "mean_absolute_difference_in_changes_between_members_as_percent_of_their_mean_size": 58.8}, "RPBE-D3 against r²SCAN+rVV10": {"on_each_member's_sign": {"agree": 3, "disagree": 0}, "on_each_pair's_order": {"agree": 3, "disagree": 0}, "mean_difference": 0.863, "mean_absolute_difference_as_percent_of_the_mean_size": 27.9, "mean_absolute_difference_in_changes_between_members_as_percent_of_their_mean_size": 111.8}, "HSE06-D3 against r²SCAN+rVV10": {"on_each_member's_sign": {"agree": 3, "disagree": 0}, "on_each_pair's_order": {"agree": 3, "disagree": 0}, "mean_difference": -0.293, "mean_absolute_difference_as_percent_of_the_mean_size": 9.5, "mean_absolute_difference_in_changes_between_members_as_percent_of_their_mean_size": 35.3}, "ωB97M-V against r²SCAN+rVV10": {"on_each_member's_sign": {"agree": 3, "disagree": 0}, "on_each_pair's_order": {"agree": 3, "disagree": 0}, "mean_difference": -0.187, "mean_absolute_difference_as_percent_of_the_mean_size": 6.0, "mean_absolute_difference_in_changes_between_members_as_percent_of_their_mean_size": 41.2}}}]}